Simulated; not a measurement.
{"formula": "FrAgCu2Se2", "space_group": "C2/m", "property": "Bader charges", "method": {"name": "r²SCAN+rVV10, with Bader's analysis of the density", "program": "our DFT code", "known_error": "In our tests on over 100 crystals, our DFT code's and VASP's mean charges of an element differed by 0.01 e in the median, and by about 0.3 e at most, in perchlorates, where our DFT code's match a calculation with all the electrons."}, "notes": ["A Bader charge is not an oxidation state: in a salt it's usually smaller, and in an alloy it also counts how the atoms share the space.", "Our own script averages the atoms' charges, and gives any maximum of the density on a bond between two like atoms of a non-metal or metalloid to those atoms.", "The values leave out spin–orbit coupling.", "The remaining notes are on the crystal's structure and ground state.", "Nearly all the compounds of Fr from which the hull is built are copies of like elements' compounds, so a missing competing phase is likelier than usual.", "r²SCAN+rVV10 puts Cu's and Ag's filled d levels too high, so such a compound's gap is typically 0.6 to 1.1 eV too narrow, and can close."], "values": {"mean_charges_e": {"Fr": 0.82, "Ag": 0.15, "Cu": 0.25, "Se": -0.73}, "mean_basin_volumes_Å3": {"Fr": 44.2, "Ag": 28.5, "Cu": 19.7, "Se": 35.8}}, "structure": {"cell": {"a": 9.894, "b": 5.296, "c": 7.057, "beta": 91.16}, "sites": [["Fr", "2a", 0, 0, 0], ["Ag", "2d", 0, 0.5, 0.5], ["Cu", "4f", 0.25, 0.25, 0.5], ["Se", "4i", 0.3176, 0, 0.7461]], "relaxed_in": "r²SCAN+rVV10", "starting_structure": "a guess, made by putting other elements into another crystal's structure, with its cell estimated from like compounds, by learned potentials and a fit to DFT's volumes"}, "ground_state": {"method": "r²SCAN+rVV10", "program": "our DFT code", "energy_above_hull_meV_per_atom": 73, "magnetic_order": "none"}, "run_times": {"this_property": ["Our DFT code, r²SCAN+rVV10 single point with Bader charges (6 atoms, 240 k-points): 77 s on 4 vCPUs (Intel Xeon)."]}}